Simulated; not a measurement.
{"series": "Ordered monolayers: R = octadecyl; bare monoclinic HfO₂(001); 3.79 molecules per nm²", "what_changes": "the head", "about": "These values are gathered from the members' own records, and the series may have further members that aren't given here. A pair of members is compared in the methods that have both. The methods disagree on it if two put it in opposite orders, each by more than any stated margin, and it's otherwise too close to tell if one is within that margin. Signs are counted likewise. A percentage is null where the mean size is within the margin. Agreement between methods doesn't show that they're right.", "quantities": [{"quantity": "the energy of the equation, per molecule, in eV", "methods_and_checks": ["Plane-wave PAW DFT in VASP 6.6.1, at 0 K with no vibrations. rev-vdW-DF2 relaxed the structures, and r²SCAN+rVV10, optB88-vdW and BEEF-vdW are single points on those. These calculations missed our marks against measured monolayers, as their changes of work function are off by 69 to 87%, mostly too negative, and their energies are unchecked. A second, harder search of 55 random layers found a packing over 0.1 eV lower for 3 of them, by up to 0.3 eV (16%). It moved their changes of work function, which depend strongly on the packing, by about 0.14 eV (12%) on average, and by up to 1.6 eV."], "members": [{"member": "R–COOH → RCOO* + H*", "note": "One of the face's O has moved by 0.8 Å under the layer, and the values include that change of the face.", "rev-vdW-DF2": -3.76, "r²SCAN+rVV10": -4.06, "optB88-vdW": -4.52, "BEEF-vdW": -2.83}, {"member": "R–OH → RO* + H*", "rev-vdW-DF2": -3.49, "r²SCAN+rVV10": -3.75, "optB88-vdW": -4.18, "BEEF-vdW": -2.68}, {"member": "R–PO(OH)₂ → RPO₃H* + H*", "rev-vdW-DF2": -4.8, "r²SCAN+rVV10": -5.19, "optB88-vdW": -5.59, "BEEF-vdW": -3.75}, {"member": "R–SH → RS* + H*", "rev-vdW-DF2": -2.94, "r²SCAN+rVV10": -3.2, "optB88-vdW": -3.61, "BEEF-vdW": -2.08}, {"member": "R–SO₃H → RSO₃* + H*", "rev-vdW-DF2": -4.26, "r²SCAN+rVV10": -4.59, "optB88-vdW": -5.06, "BEEF-vdW": -3.32}], "agreement": {"margin": 0.1, "all methods": {"on_each_member's_sign": {"agree": 5, "disagree": 0}, "on_each_pair's_order": {"agree": 10, "disagree": 0}}, "r²SCAN+rVV10 against rev-vdW-DF2": {"on_each_member's_sign": {"agree": 5, "disagree": 0}, "on_each_pair's_order": {"agree": 10, "disagree": 0}, "mean_difference": -0.308, "mean_absolute_difference_as_percent_of_the_mean_size": 8.0, "mean_absolute_difference_in_changes_between_members_as_percent_of_their_mean_size": 7.3}, "optB88-vdW against rev-vdW-DF2": {"on_each_member's_sign": {"agree": 5, "disagree": 0}, "on_each_pair's_order": {"agree": 10, "disagree": 0}, "mean_difference": -0.742, "mean_absolute_difference_as_percent_of_the_mean_size": 19.3, "mean_absolute_difference_in_changes_between_members_as_percent_of_their_mean_size": 8.0}, "BEEF-vdW against rev-vdW-DF2": {"on_each_member's_sign": {"agree": 5, "disagree": 0}, "on_each_pair's_order": {"agree": 10, "disagree": 0}, "mean_difference": 0.918, "mean_absolute_difference_as_percent_of_the_mean_size": 23.8, "mean_absolute_difference_in_changes_between_members_as_percent_of_their_mean_size": 12.5}}}, {"quantity": "the change of work function, in eV", "methods_and_checks": ["Plane-wave PAW DFT in VASP 6.6.1, at 0 K with no vibrations. rev-vdW-DF2 relaxed the structures, and r²SCAN+rVV10, optB88-vdW and BEEF-vdW are single points on those. These calculations missed our marks against measured monolayers, as their changes of work function are off by 69 to 87%, mostly too negative, and their energies are unchecked. A second, harder search of 55 random layers found a packing over 0.1 eV lower for 3 of them, by up to 0.3 eV (16%). It moved their changes of work function, which depend strongly on the packing, by about 0.14 eV (12%) on average, and by up to 1.6 eV."], "members": [{"member": "R–COOH → RCOO* + H*", "note": "One of the face's O has moved by 0.8 Å under the layer, and the values include that change of the face.", "rev-vdW-DF2": -2.11, "r²SCAN+rVV10": -2.16, "optB88-vdW": -2.11, "BEEF-vdW": -2.06}, {"member": "R–OH → RO* + H*", "rev-vdW-DF2": -1.68, "r²SCAN+rVV10": -1.67, "optB88-vdW": -1.68, "BEEF-vdW": -1.63}, {"member": "R–PO(OH)₂ → RPO₃H* + H*", "rev-vdW-DF2": -1.86, "r²SCAN+rVV10": -1.88, "optB88-vdW": -1.87, "BEEF-vdW": -1.83}, {"member": "R–SH → RS* + H*", "rev-vdW-DF2": -1.53, "r²SCAN+rVV10": -1.51, "optB88-vdW": -1.52, "BEEF-vdW": -1.46}, {"member": "R–SO₃H → RSO₃* + H*", "rev-vdW-DF2": -1.59, "r²SCAN+rVV10": -1.6, "optB88-vdW": -1.6, "BEEF-vdW": -1.54}], "agreement": {"margin": 0.3, "all methods": {"on_each_member's_sign": {"agree": 5, "disagree": 0}, "on_each_pair's_order": {"agree": 4, "disagree": 0, "too_close_to_tell": 6}}, "r²SCAN+rVV10 against rev-vdW-DF2": {"on_each_member's_sign": {"agree": 5, "disagree": 0}, "on_each_pair's_order": {"agree": 4, "disagree": 0, "too_close_to_tell": 6}, "mean_difference": -0.01, "mean_absolute_difference_as_percent_of_the_mean_size": 1.3, "mean_absolute_difference_in_changes_between_members_as_percent_of_their_mean_size": null}, "optB88-vdW against rev-vdW-DF2": {"on_each_member's_sign": {"agree": 5, "disagree": 0}, "on_each_pair's_order": {"agree": 4, "disagree": 0, "too_close_to_tell": 6}, "mean_difference": -0.002, "mean_absolute_difference_as_percent_of_the_mean_size": 0.3, "mean_absolute_difference_in_changes_between_members_as_percent_of_their_mean_size": null}, "BEEF-vdW against rev-vdW-DF2": {"on_each_member's_sign": {"agree": 5, "disagree": 0}, "on_each_pair's_order": {"agree": 4, "disagree": 0, "too_close_to_tell": 6}, "mean_difference": 0.05, "mean_absolute_difference_as_percent_of_the_mean_size": 2.9, "mean_absolute_difference_in_changes_between_members_as_percent_of_their_mean_size": null}}}]}